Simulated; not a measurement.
{"property": "nucleation of a metal on a surface: a small cluster, flat against heaped", "metal": "Sb", "atoms": 5, "substrate": "bare α-Al₂O₃(0001)", "series": ["Sb clusters on bare α-Al₂O₃(0001), by the number of atoms", "Clusters of 5 atoms on bare α-Al₂O₃(0001), by the metal", "Clusters of 5 Sb atoms, by the substrate"], "slab": "The slab was cut from the bulk crystal, with 4 Al–O₃–Al layers, of which the lowest is held. Its back is bare and relaxed. Its cell has 140 atoms.", "method": "Plane-wave PAW DFT, with a dipole correction, a 2×2 k-mesh and 0.03 eV of Gaussian smearing, from which the energies are extrapolated to none. r²SCAN+rVV10 (cutoff 570 eV) chose the structures. PBEsol (510 eV) and rev-vdW-DF2 (510 eV) relaxed those again wherever they give a value, with no wider search. All are on r²SCAN+rVV10's lattice. In the DFT code each final energy had a search for lower electronic states with collinear spins, which doesn't try every magnetic order. There is no spin–orbit, zero-point or thermal term, and no vibrations were calculated. The free atom is in each method's lowest state, which needn't be the real atom's.", "search": "The learned potentials PET-MAD-S v1.6.0 and PET-OMat-S v1.0.0 (with D3) and a third one relaxed 470 random, grown and altered starts, and any that split or came within 4.3 Å of its periodic image was dropped. r²SCAN+rVV10 at 450 eV on a 1×1 k-mesh shifted off Γ began to relax 21 of their low structures, and went on with 8, of which 2 had the full settings. A potential also chose some of the relaxations' steps, but every structure here ends on DFT's own forces (at most 0.06 eV/Å, or 0.08 in the other relaxed methods).", "definitions": "A cluster is heaped if an atom sits on top of others, or stands over 1.2 Å above one and clearly further from the slab, so an upright one counts. Any other is called flat, and can be tilted, puckered or even three-dimensional. Either may be a saddle. One under which a bond of the slab has parted counts apart, as reacted. Reactions, alloying and defects weren't searched for. But for their difference, the energies are of the lower of flat and heaped, and a positive binding is a gain.", "known_errors": "This method missed our own marks against measurements. In r²SCAN+rVV10, dimers' binding on metals had a median error of 47% (0.09 eV; always guessing the measured median gives 34%), too strong in 6 of 14, with the right sign in 10 of 11 changes over 0.1 eV. Lone atoms' binding, nearly all on metals, had a median error of 26% (0.53 eV; always guessing the measured median gives 15%), too strong in 21 of 26, with the right sign in 48 of 62 changes over 0.1 eV. Whether the flat cluster of six is the lower gave the observed wetting in 50 of 59 pairs, and wrongly said 'wets' in 9 and 'does not wet' in 0, while guessing that metals alone are wetted gets 50. No nitride, silica or passivated face was among these. A search of twice the effort from another seed, on 25 random pairs of this sort, ended over 0.1 eV lower for 8 of 129 structures and as much higher for 1 (by at most 1.2 eV, or 11% of that one's binding against free atoms). It found 6 forms that the first hadn't, and missed 3. With a denser mesh (and a metal one layer thicker) or a wider sheet, the binding per atom of 12 clusters of four against free atoms moved by at most 0.09 eV (2%). Heaped less flat moved by at most 0.11 eV (10% of its mean size), but for one case whose new search missed the lowest heap, by 2.0 eV.", "note": "Its flat form's atoms differ in height by 1.2 Å, so that form isn't a level layer.", "energies_eV": {"heaped less flat, for the whole cluster (positive if flat is lower)": {"r²SCAN+rVV10": 0.16, "PBEsol": 0.0, "rev-vdW-DF2": 0.14}, "binding per atom, against lone adatoms": {"r²SCAN+rVV10": 1.38, "PBEsol": 1.52, "rev-vdW-DF2": 1.36}, "binding of the last atom, against a lone adatom": {"r²SCAN+rVV10": 1.19, "PBEsol": 1.1, "rev-vdW-DF2": 1.09}, "binding per atom, against free atoms": {"r²SCAN+rVV10": 2.48, "PBEsol": 2.69, "rev-vdW-DF2": 2.59}, "binding against two clusters, of 3 and 2 atoms": {"r²SCAN+rVV10": 1.0, "PBEsol": 0.98, "rev-vdW-DF2": 0.92}}, "agreement_on_the_sign": {"heaped less flat, for the whole cluster (positive if flat is lower)": "too close to tell, as a value is within 0.05 eV of zero", "binding per atom, against lone adatoms": "all 3 methods agree"}, "structures_in_r²SCAN+rVV10": {"surface_cell_ang": [[12.58, 0.0], [-6.29, 10.89]], "flat": {"shape": "planar", "raised_atoms": 0, "distances_between_neighbours_ang": [2.79, 2.8, 2.8, 2.81, 2.87], "each_atom's_nearest_in_the_slab_ang": ["O 2.18", "Al 2.69", "O 3.39", "Al 2.70", "O 2.25"], "heights_over_the_clean_slab's_highest_atom_but_H_ang": [2.08, 3.08, 2.96, 3.19, 2.03], "largest_move_of_a_slab_atom_but_H_ang": 0.75, "bader_charge_e": 0.0, "atoms'_Hirshfeld_moments_muB": [0.1, 0.0, 0.7, 0.0, 0.0], "moment_of_the_cell_muB": 1.0, "highest_filled_and_lowest_empty_level_on_the_mesh_from_the_vacuum_eV": [-4.81, -3.73], "binding_within_the_cluster_lifted_off_and_frozen_eV": 9.21, "binding_of_that_frozen_cluster_to_the_slab_eV": 3.18, "distance_to_its_periodic_image_ang": 8.2, "atoms_from_its_middle_ang": ["Sb -0.56 2.29 -0.59", "Sb -2.27 0.30 0.41", "Sb -0.95 -2.16 0.29", "Sb 1.75 -1.48 0.52", "Sb 2.03 1.04 -0.64"], "nearest_slab_atoms_ang": ["O -0.33 2.15 -2.75", "O 1.56 0.18 -2.67", "Al -2.69 0.09 -2.23", "Al 1.82 -1.58 -2.18", "O 2.47 2.62 -2.86", "O 4.12 0.60 -2.81", "O -2.00 4.16 -2.82", "O -2.92 1.71 -2.85", "Al 0.94 3.26 -3.43", "O -2.05 -2.91 -2.83"]}, "heaped": {"shape": "three-dimensional", "raised_atoms": 1, "distances_between_neighbours_ang": [2.81, 2.82, 2.83, 2.88, 2.88, 2.95, 3.65], "each_atom's_nearest_in_the_slab_ang": ["O 2.98, O 3.22, Al 3.37", "Al 2.96, O 3.39", "O 2.16", "Al 2.73", "Al 5.15"], "heights_over_the_clean_slab's_highest_atom_but_H_ang": [2.6, 3.04, 2.05, 3.03, 5.15], "largest_move_of_a_slab_atom_but_H_ang": 0.76, "bader_charge_e": 0.05, "atoms'_Hirshfeld_moments_muB": [0.0, 0.0, 0.1, 0.1, 0.7], "moment_of_the_cell_muB": 1.0, "highest_filled_and_lowest_empty_level_on_the_mesh_from_the_vacuum_eV": [-4.86, -3.69], "binding_within_the_cluster_lifted_off_and_frozen_eV": 9.89, "binding_of_that_frozen_cluster_to_the_slab_eV": 2.34, "distance_to_its_periodic_image_ang": 8.8, "atoms_from_its_middle_ang": ["Sb -1.35 1.23 -0.57", "Sb 1.57 1.20 -0.14", "Sb -1.31 -1.59 -1.12", "Sb 1.34 -1.67 -0.15", "Sb -0.25 0.83 1.98"], "nearest_slab_atoms_ang": ["O -1.14 -1.33 -3.26", "Al 1.84 -2.31 -2.75", "Al 0.93 2.29 -2.82", "O -0.35 1.28 -3.38", "O -2.03 -3.79 -3.31", "O -2.94 0.86 -3.35", "Al -2.72 -0.76 -3.93", "O 0.55 -3.35 -3.33", "O 2.46 1.73 -3.36", "O 1.56 -0.72 -3.39"]}}, "lone_adatom": {"binding_against_the_free_atom_eV": {"r²SCAN+rVV10": 1.1, "PBEsol": 1.17, "rev-vdW-DF2": 1.23}, "in_r²SCAN+rVV10": {"each_atom's_nearest_in_the_slab_ang": ["O 2.16"], "heights_over_the_clean_slab's_highest_atom_but_H_ang": [2.01], "largest_move_of_a_slab_atom_but_H_ang": 0.42, "bader_charge_e": 0.0, "atoms'_Hirshfeld_moments_muB": [0.9], "moment_of_the_cell_muB": 1.0, "highest_filled_and_lowest_empty_level_on_the_mesh_from_the_vacuum_eV": [-5.03, -3.16]}}, "free_atom's_unpaired_electrons": {"r²SCAN+rVV10": 3.0, "PBEsol": 3.0, "rev-vdW-DF2": 3.0, "HSE06+D3(BJ)": 3.0}, "clean_slab_in_r²SCAN+rVV10": {"band_edges_from_the_vacuum_on_a_3x3_mesh_through_Gamma_eV": [-6.64, -1.28]}, "other_runs": "Those of the lone adatom, the clean slab and the other references are in this pair's record of two atoms, and each smaller cluster's in its own.", "run_times": ["relaxations with a learned potential, and not DFT, 5 runs (145 atoms): 2 to 28 s each on one shared H100.", "search for a cluster's structures on the learned potential PET-MAD-S v1.6.0 (145 atoms): 691 s on 8 vCPUs (Intel Xeon).", "search for a cluster's structures on the learned potential PET-OMat-S v1.0.0 (145 atoms): 631 s on 8 vCPUs (Intel Xeon).", "r²SCAN+rVV10 points of a first look at a cluster, in the DFT code, 8 runs (145 atoms): 118 to 381 s each on 8 vCPUs (AMD EPYC 9755, Intel Xeon).", "r²SCAN+rVV10 points of a first look at a cluster (first steps chosen on PET-MAD-S v1.6.0, corrected to them), in the DFT code, 5 runs (145 atoms): 156 to 233 s each on 8 vCPUs (AMD EPYC 9755, Intel Xeon).", "r²SCAN+rVV10 points of a first look at a cluster (first steps chosen on PET-OMat-S v1.0.0, corrected to them), in the DFT code, 8 runs (145 atoms): 147 to 473 s each on 8 vCPUs (AMD EPYC 9755, Intel Xeon).", "r²SCAN+rVV10 points that relax a cluster, in the DFT code, 4 runs (145 atoms): 48 to 192 s each on 8 vCPUs (AMD EPYC, Intel Xeon).", "r²SCAN+rVV10 points that relax a cluster (first steps chosen on PET-OMat-S v1.0.0, corrected to them), in the DFT code, 3 runs (145 atoms): 343 to 1,074 s each on 8 vCPUs (AMD EPYC, AMD EPYC 9755).", "r²SCAN+rVV10 points that relax a cluster (first steps chosen on PET-MAD-S v1.6.0, corrected to them), in the DFT code (145 atoms): 168 s on 8 vCPUs (Intel Xeon).", "r²SCAN+rVV10 points that relax a cluster, with the search for lower states (first steps chosen on PET-OMat-S v1.0.0, corrected to them), in the DFT code (145 atoms): 347 s on 16 vCPUs (AMD EPYC).", "r²SCAN+rVV10 points that relax a cluster, with the search for lower states, in the DFT code (145 atoms): 503 s on 16 vCPUs (Intel Xeon).", "PBEsol points that relax a cluster, with the search for lower states (first steps chosen on PET-OMat-S v1.0.0, corrected to them), in the DFT code (145 atoms): 726 s on 16 vCPUs (Intel Xeon).", "rev-vdW-DF2 points that relax a cluster, with the search for lower states (first steps chosen on PET-OMat-S v1.0.0, corrected to them), in the DFT code (145 atoms): 267 s on 16 vCPUs (Intel Xeon 6975P-C).", "r²SCAN+rVV10 single points of a cluster lifted off its slab, with the search for lower states, in the DFT code, 2 runs (5 atoms): 84 to 242 s each on 8 vCPUs (AMD EPYC, Intel Xeon).", "PBEsol points that relax a cluster, with the search for lower states, in the DFT code (145 atoms): 527 s on 16 vCPUs (AMD EPYC 9755).", "rev-vdW-DF2 points that relax a cluster, with the search for lower states, in the DFT code (145 atoms): 391 s on 16 vCPUs (Intel Xeon)."]}